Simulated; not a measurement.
{"material": "Im-3m Ta(110) on C2/c CaGa₄O₇(100)", "family": "metals on semiconductors and insulators", "design": {"substrate": "CaGa4O7", "film": "Ta", "fit": 1}, "method": "One abrupt interface between two stoichiometric slabs in vacuum, at 0 K, with the film strained to the substrate. Indices are on the axes of each space group's standard setting. Each crystal was relaxed beforehand in r²SCAN+rVV10 in VASP. The learned potential PET-MAD ranked its faces and endings, and with D3 chose the arrangement, and but for magnetic metals and some other magnets set the film's thinning and inner displacements and each slab's far face, which DFT holds as they are. r²SCAN+rVV10 in our DFT code (PAW, 480 eV, dipole correction) relaxed up to 6 Å on each side of the interface, and the same atoms of each slab alone, for up to three pairs of endings. The values are those of the pair with the highest work of separation less the cost of its two cuts, which is the potential's less what the bare slabs gain in DFT. Band edges are those of the unstrained bulk crystals in HSE06, plus any spin–orbit shift from r²SCAN in VASP, lined up by the atoms' potentials in each slab's middle, and followed to the interface along any field there.", "check_against_measurements": {"summary": "The barriers were compared with published measurements on 249 pairs, whatever face was measured and with a pair's two barriers related by its measured gap, and were 0.45 eV off for electrons and 0.53 for holes (root mean square), with the largest misses on wide gaps. Their differences between two substrates under one metal beat predicting none, though for electrons only narrowly without the gaps of over 5 eV, but those between two metals on one substrate didn't: they were 0.44 eV off against 0.38, though 70% of those measured at 0.2 eV or more had the right sign. The works were compared with those of 62 pairs, mostly from liquid drops on ceramics or glass and then raised by 28% (the median by which the solid metals' calculated surface energies exceed their liquids' measured surface tensions), and were 0.76 J/m² too high on average, most of all on nitrides, SiC and diamond, and their differences were worse than predicting none (1.04 against 0.54 J/m²). The dipole is unchecked. Where two metals' barriers were calculated to differ by 0.65 eV or more, the measured difference was typically a third of that, so a ranking of metals is the calculation's, and may not hold in real contacts. The 25 electron barriers that were calculated at 0.6 eV or less, with 1.5 eV or more for holes, were 0.5 eV too low on average. About a fifth of the library was added after this comparison: most of its magnets, ordered alloys and semimetals, every crystal of over 24 atoms, and those with Pr, Nd or a noble gas. Eleven electron barriers with those metals, seven of them Cr's, were then 0.77 eV off, or 0.43 without Cr on BN, which was 2.2 eV too low. Three more were stopped unfinished.", "properties": {"electron barrier": {"bar": "missed, with an error in a change of substrate of 0.63 eV, against a bar of 0.40 and 1.31 for predicting no change", "least_change_taken_as_resolved": "0.65 eV"}, "hole barrier": {"bar": "missed, with an error in a change of substrate of 0.80 eV, against a bar of 0.40 and 1.71 for predicting no change", "least_change_taken_as_resolved": "0.8 eV"}}, "failed": {"a barrier's change between two metals on one substrate": "an error of 0.44 eV, against a bar of 0.40 and 0.38 for predicting no change", "work of separation": "an error in a change of 1.04 J/m², against a bar of 0.45 and 0.54 for predicting no change"}}, "known_limit": "Against measurements of liquid metals on crystals with a gap, this method's works of separation did worse than predicting no change. They are those of ideal, clean faces, and can be many times the measured ones, above all on diamond, SiC and nitrides.", "warnings": ["Nothing tests how far the two crystals would react in time, or whether this interface could be grown. Other faces, endings or oxygen contents can give very different values."], "caution": "Some of these results are doubtful; see the notes after them.", "substrate": {"formula": "CaGa4O7", "space_group": "C2/c", "lattice_lengths_A": [13.099, 9.117, 5.619], "face": "(100)", "cells_in_the_ending": 1, "outer_planes_before_relaxing": "O₂, Ga₂ at 0.4 Å, Ga₂O₄ at 1.0 Å, Ca₂O₂ at 2.4 Å", "on_the_relaxed_bare_face": "each element's outermost atom lies at a depth of 0.0 Å for O, 0.7 Å for Ga and 2.3 Å for Ca", "hse06_gap_eV": 4.48, "r2scan_rvv10_gap_without_spin_orbit_coupling_eV": 3.27, "spin_orbit_coupling_included": true, "bare_ionisation_energy_eV": 8.28, "bare_electron_affinity_eV": 3.8}, "film": {"formula": "Ta", "space_group": "Im-3m", "lattice_lengths_A": [3.294, 3.294, 3.294], "face": "(110)", "cells_in_the_ending": 1, "outer_planes_before_relaxing": "Ta, Ta at 2.3 Å", "note": "The lattice lengths are the unstrained crystal's, and the bare levels the strained film's.", "bare_work_function_eV": 4.91}, "fit": "13 cells of Ta(110) on 2 of CaGa₄O₇(100), with [1-13] along [001], in 102.5 Å² and 209 atoms; the film is strained by +3.4% and −0.7% in the plane and −1.4% along its normal", "values": {"electron_barrier_eV": 0.4, "hole_barrier_eV": 4.09, "work_of_separation_J_per_m2": 2.83, "shortest_distance_across_A": 2.01, "interface_dipole_eV": 0.72}, "standard_errors": {"electron_barrier_eV": 0.2, "hole_barrier_eV": 0.2, "interface_dipole_eV": 0.2}, "definitions": {"electron_barrier_eV": "The substrate's conduction edge less the Fermi level.", "hole_barrier_eV": "The Fermi level less the substrate's valence edge.", "work_of_separation_J_per_m2": "The energy to part the interface into two relaxed slabs, with the film still strained.", "shortest_distance_across_A": "The shortest distance between an atom of the substrate and one of the film.", "interface_dipole_eV": "How far joining raises the film's levels against the substrate's, from where a common vacuum level puts them.", "standard_errors": "Rough allowances for tied endings, a field in a slab, charge in r²SCAN's bands or a semimetal's gap on the k-mesh. They aren't statistical, and leave out the method's own error."}, "search": ["the learned potential PET-MAD, with D3's dispersion, relaxed 32 placings of 3 pairs of endings, and has a work of separation of 2.98 J/m² for this one", "CaGa₄O₇ ends, before relaxing and in one cell of its face, in O₂, Ga₂ at 0.4 Å, Ga₂O₄ at 1.0 Å, Ca₂O₂ at 2.4 Å"], "other_endings": ["in the same DFT with CaGa₄O₇ ending in Ca₂O₂, Ga₂O₄ at 1.5 Å, Ga₂ at 2.0 Å, O₂ at 2.4 Å, which ranks 1.14 J/m² behind: electron barrier 0.32 eV, hole barrier 4.17 eV, dipole +2.85 eV and work of separation 1.73 J/m², with a bare ionisation energy of 6.23 eV for CaGa₄O₇ and Ta–O nearest across (its joined cell's furthest atom, of Ga, moved 2.20 Å; less sure, for charge in r²SCAN's own bands, a rearranged joined cell and the start of a reaction or of mixing)"], "bonding": "shortest distance across 2.01 Å (Ta–O, the film's atom first); contacts within 1.17 times their covalent radii and 0.7 Å of both atoms' shortest: Ta–O 9.8 per nm² at 2.01–2.33 Å, Ta–Ga 9.8 per nm² at 2.67–3.18 Å", "structure": {"cell_A": [[5.619, 0.0, 0.0], [0.0, 18.235, 0.0], [0.0, 0.0, 43.2]], "symbols": "O O Ga Ga Ga Ga O O O O Ca Ca O O O O O O Ga Ga Ga Ga O O O O Ga Ga Ga Ga O O O O Ca Ca O O O O O O Ga Ga Ga Ga O O O O Ga Ga Ga Ga O O O O Ca Ca O O O O O O Ga Ga Ga Ga O O O O Ga Ga Ga Ga O O O O Ca Ca O O O O O O Ga Ga Ga Ga O O O O Ga Ga Ga Ga O O O O Ca Ca O O O O O O Ga Ga Ga Ga O O O O Ga Ga Ga Ga O O O O Ca Ca O O O O O O Ga Ga Ga Ga O O Ta Ta Ta Ta Ta Ta Ta Ta Ta Ta Ta Ta Ta Ta Ta Ta Ta Ta Ta Ta Ta Ta Ta Ta Ta Ta Ta Ta Ta Ta Ta Ta Ta Ta Ta Ta Ta Ta Ta Ta Ta Ta Ta Ta Ta Ta Ta Ta Ta Ta Ta Ta Ta Ta Ta Ta Ta Ta Ta Ta Ta Ta Ta Ta Ta", "substrate_atoms": 144, "positions_from_the_learned_potential_A": [[2.09, 5.29, 7.4], [4.9, 3.83, 7.4], [0.72, 8.23, 8.09], [3.53, 0.88, 8.1], [0.45, 5.01, 8.07], [3.26, 4.1, 8.07], [2.48, 8.51, 8.22], [5.29, 0.6, 8.21], [5.39, 6.77, 8.27], [2.58, 2.34, 8.27], [0.81, 2.08, 9.73], [3.62, 7.04, 9.74], [0.5, 4.29, 9.83], [3.31, 4.82, 9.83], [4.61, 2.23, 11.1], [1.8, 6.89, 11.1], [2.04, 0.62, 11.11], [4.85, 8.5, 11.11], [4.15, 3.98, 11.21], [1.34, 5.13, 11.21], [3.77, 0.75, 11.74], [0.96, 8.36, 11.74], [2.46, 3.98, 12.16], [5.26, 5.14, 12.16], [3.73, 0.58, 13.61], [0.93, 8.54, 13.61], [2.35, 3.78, 14.02], [5.16, 5.34, 14.02], [2.08, 0.57, 14.52], [4.89, 8.54, 14.52], [4.07, 3.96, 14.61], [1.26, 5.16, 14.61], [1.49, 2.28, 14.61], [4.3, 6.84, 14.61], [2.53, 6.43, 16.05], [5.34, 2.69, 16.05], [2.53, 8.78, 16.05], [5.34, 0.34, 16.05], [0.76, 6.84, 17.49], [3.57, 2.28, 17.49], [3.8, 5.16, 17.49], [0.99, 3.96, 17.49], [0.17, 8.54, 17.58], [2.98, 0.57, 17.58], [5.53, 5.34, 18.08], [2.72, 3.78, 18.08], [4.14, 8.54, 18.49], [1.33, 0.58, 18.49], [5.5, 5.16, 19.99], [2.65, 4.03, 19.98], [4.01, 8.42, 20.33], [1.22, 0.75, 20.34], [3.84, 5.2, 20.79], [1.01, 3.95, 20.85], [0.08, 8.7, 21.01], [2.9, 0.44, 20.97], [3.18, 6.87, 20.86], [0.39, 2.27, 20.92], [4.49, 1.33, 22.38], [1.45, 7.4, 22.23], [4.18, 4.38, 22.46], [1.3, 4.85, 22.53], [2.69, 2.24, 23.48], [5.26, 6.99, 23.57], [0.62, 0.25, 23.65], [2.8, 8.77, 23.45], [2.63, 4.01, 23.57], [5.31, 5.19, 23.72], [2.17, 0.84, 24.6], [4.19, 8.15, 24.58], [0.6, 4.4, 25.2], [3.4, 5.0, 24.93], [2.09, 14.41, 7.4], [4.9, 12.94, 7.4], [0.72, 17.35, 8.09], [3.53, 10.0, 8.1], [0.45, 14.13, 8.07], [3.26, 13.22, 8.07], [2.48, 17.63, 8.22], [5.29, 9.72, 8.21], [5.39, 15.89, 8.27], [2.58, 11.46, 8.27], [0.81, 11.19, 9.73], [3.62, 16.16, 9.74], [0.5, 13.41, 9.83], [3.31, 13.94, 9.83], [4.61, 11.34, 11.1], [1.8, 16.01, 11.1], [2.04, 9.74, 11.11], [4.85, 17.61, 11.11], [4.15, 13.1, 11.21], [1.34, 14.25, 11.21], [3.77, 9.87, 11.74], [0.96, 17.48, 11.74], [2.46, 13.1, 12.16], [5.26, 14.26, 12.16], [3.73, 9.7, 13.61], [0.93, 17.66, 13.61], [2.35, 12.89, 14.02], [5.16, 14.46, 14.02], [2.08, 9.69, 14.52], [4.89, 17.66, 14.52], [4.07, 13.08, 14.61], [1.26, 14.28, 14.61], [1.49, 11.39, 14.61], [4.3, 15.96, 14.61], [2.53, 15.55, 16.05], [5.34, 11.8, 16.05], [2.53, 17.89, 16.05], [5.34, 9.46, 16.05], [0.76, 15.96, 17.49], [3.57, 11.39, 17.49], [3.8, 14.28, 17.49], [0.99, 13.08, 17.49], [0.17, 17.66, 17.58], [2.98, 9.69, 17.58], [5.53, 14.46, 18.08], [2.72, 12.89, 18.08], [4.14, 17.66, 18.49], [1.33, 9.7, 18.49], [5.36, 14.22, 19.94], [2.54, 13.11, 19.94], [4.03, 17.36, 20.31], [1.21, 10.0, 20.32], [3.73, 14.21, 20.81], [0.92, 13.14, 20.84], [0.08, 17.67, 21.0], [2.95, 9.82, 20.87], [3.19, 15.9, 21.01], [0.39, 11.44, 21.11], [4.26, 10.81, 22.55], [1.67, 16.64, 22.59], [3.96, 13.28, 22.41], [1.15, 14.09, 22.44], [2.72, 11.48, 24.27], [0.18, 15.75, 24.41], [5.45, 9.83, 24.32], [3.43, 17.81, 23.76], [2.12, 13.15, 23.76], [4.99, 14.2, 23.71], [1.75, 9.8, 24.6], [4.99, 17.64, 24.76], [0.33, 12.86, 24.58], [3.24, 14.41, 24.6], [2.75, 11.31, 35.8], [4.27, 12.01, 33.63], [2.76, 11.31, 31.3], [4.27, 12.03, 28.94], [2.8, 11.37, 26.58], [3.19, 14.11, 35.8], [4.7, 14.82, 33.63], [3.19, 14.12, 31.3], [4.7, 14.8, 28.95], [3.16, 14.2, 26.59], [0.16, 12.71, 35.8], [1.68, 13.42, 33.63], [0.16, 12.71, 31.3], [1.68, 13.39, 28.96], [0.21, 12.73, 26.57], [3.62, 16.92, 35.8], [5.13, 17.62, 33.63], [3.62, 16.92, 31.3], [5.06, 17.6, 29.05], [3.48, 16.92, 26.92], [0.59, 15.52, 35.8], [2.11, 16.22, 33.63], [0.6, 15.52, 31.3], [2.05, 16.19, 29.02], [0.54, 15.6, 26.5], [4.05, 1.49, 35.8], [5.57, 2.19, 33.63], [4.05, 1.49, 31.3], [5.54, 2.21, 28.99], [3.95, 1.55, 26.86], [1.02, 0.09, 35.8], [2.54, 0.79, 33.63], [1.03, 0.09, 31.3], [2.52, 0.8, 29.03], [0.91, 0.12, 26.92], [4.48, 4.3, 35.8], [0.38, 5.0, 33.63], [4.49, 4.3, 31.3], [0.41, 5.01, 28.95], [4.53, 4.31, 26.64], [1.46, 2.89, 35.8], [2.97, 3.6, 33.63], [1.46, 2.89, 31.3], [2.97, 3.61, 28.96], [1.36, 2.9, 26.75], [4.91, 7.1, 35.8], [0.81, 7.8, 33.63], [4.92, 7.1, 31.3], [0.85, 7.84, 29.04], [5.04, 7.14, 26.96], [1.89, 5.7, 35.8], [3.4, 6.4, 33.63], [1.89, 5.7, 31.3], [3.41, 6.39, 28.97], [2.0, 5.63, 26.56], [5.35, 9.91, 35.8], [1.24, 10.61, 33.63], [5.35, 9.91, 31.3], [1.27, 10.65, 28.93], [5.41, 9.9, 26.48], [2.32, 8.5, 35.8], [3.84, 9.21, 33.63], [2.32, 8.51, 31.3], [3.88, 9.24, 28.98], [2.42, 8.47, 26.86]], "relaxed_positions_A": [[2.09, 5.29, 7.4], [4.9, 3.83, 7.4], [0.72, 8.23, 8.09], [3.53, 0.88, 8.1], [0.45, 5.01, 8.07], [3.26, 4.1, 8.07], [2.48, 8.51, 8.22], [5.29, 0.6, 8.21], [5.39, 6.77, 8.27], [2.58, 2.34, 8.27], [0.81, 2.08, 9.73], [3.62, 7.04, 9.74], [0.5, 4.29, 9.83], [3.31, 4.82, 9.83], [4.61, 2.23, 11.1], [1.8, 6.89, 11.1], [2.04, 0.62, 11.11], [4.85, 8.5, 11.11], [4.15, 3.98, 11.21], [1.34, 5.13, 11.21], [3.77, 0.75, 11.74], [0.96, 8.36, 11.74], [2.46, 3.98, 12.16], [5.26, 5.14, 12.16], [3.73, 0.58, 13.61], [0.93, 8.54, 13.61], [2.35, 3.78, 14.02], [5.16, 5.34, 14.02], [2.08, 0.57, 14.52], [4.89, 8.54, 14.52], [4.07, 3.96, 14.61], [1.26, 5.16, 14.61], [1.49, 2.28, 14.61], [4.3, 6.84, 14.61], [2.53, 6.43, 16.05], [5.34, 2.69, 16.05], [2.53, 8.78, 16.05], [5.34, 0.34, 16.05], [0.76, 6.84, 17.49], [3.57, 2.28, 17.49], [3.8, 5.16, 17.49], [0.99, 3.96, 17.49], [0.17, 8.54, 17.58], [2.98, 0.57, 17.58], [5.53, 5.34, 18.08], [2.72, 3.78, 18.08], [4.14, 8.54, 18.49], [1.33, 0.58, 18.49], [5.5, 5.14, 19.98], [2.65, 4.04, 19.97], [4.04, 8.42, 20.35], [1.25, 0.75, 20.35], [3.85, 5.2, 20.81], [1.02, 3.95, 20.88], [0.13, 8.65, 20.97], [2.96, 0.5, 20.91], [3.19, 6.87, 20.85], [0.4, 2.28, 20.9], [4.5, 1.36, 22.4], [1.45, 7.36, 22.25], [4.19, 4.36, 22.46], [1.31, 4.85, 22.54], [2.63, 2.24, 23.39], [5.21, 6.99, 23.51], [0.63, 0.2, 23.59], [2.79, 8.82, 23.36], [2.64, 4.0, 23.6], [5.29, 5.2, 23.75], [2.17, 0.82, 24.55], [4.15, 8.17, 24.54], [0.58, 4.45, 25.24], [3.42, 5.02, 24.95], [2.09, 14.41, 7.4], [4.9, 12.94, 7.4], [0.72, 17.35, 8.09], [3.53, 10.0, 8.1], [0.45, 14.13, 8.07], [3.26, 13.22, 8.07], [2.48, 17.63, 8.22], [5.29, 9.72, 8.21], [5.39, 15.89, 8.27], [2.58, 11.46, 8.27], [0.81, 11.19, 9.73], [3.62, 16.16, 9.74], [0.5, 13.41, 9.83], [3.31, 13.94, 9.83], [4.61, 11.34, 11.1], [1.8, 16.01, 11.1], [2.04, 9.74, 11.11], [4.85, 17.61, 11.11], [4.15, 13.1, 11.21], [1.34, 14.25, 11.21], [3.77, 9.87, 11.74], [0.96, 17.48, 11.74], [2.46, 13.1, 12.16], [5.26, 14.26, 12.16], [3.73, 9.7, 13.61], [0.93, 17.66, 13.61], [2.35, 12.89, 14.02], [5.16, 14.46, 14.02], [2.08, 9.69, 14.52], [4.89, 17.66, 14.52], [4.07, 13.08, 14.61], [1.26, 14.28, 14.61], [1.49, 11.39, 14.61], [4.3, 15.96, 14.61], [2.53, 15.55, 16.05], [5.34, 11.8, 16.05], [2.53, 17.89, 16.05], [5.34, 9.46, 16.05], [0.76, 15.96, 17.49], [3.57, 11.39, 17.49], [3.8, 14.28, 17.49], [0.99, 13.08, 17.49], [0.17, 17.66, 17.58], [2.98, 9.69, 17.58], [5.53, 14.46, 18.08], [2.72, 12.89, 18.08], [4.14, 17.66, 18.49], [1.33, 9.7, 18.49], [5.37, 14.21, 19.92], [2.54, 13.12, 19.93], [4.05, 17.38, 20.32], [1.25, 9.99, 20.34], [3.73, 14.21, 20.81], [0.92, 13.13, 20.86], [0.13, 17.65, 20.97], [3.01, 9.87, 20.81], [3.2, 15.92, 20.99], [0.42, 11.42, 21.11], [4.24, 10.85, 22.56], [1.68, 16.58, 22.62], [4.06, 13.28, 22.36], [1.23, 14.08, 22.41], [2.67, 11.49, 24.27], [0.17, 15.7, 24.39], [5.41, 9.85, 24.31], [3.44, 17.8, 23.68], [2.02, 13.14, 23.81], [4.91, 14.2, 23.73], [1.71, 9.78, 24.56], [4.99, 17.62, 24.71], [0.26, 12.85, 24.57], [3.18, 14.39, 24.59], [2.72, 11.34, 35.78], [4.23, 12.04, 33.61], [2.72, 11.34, 31.27], [4.23, 12.06, 28.97], [2.74, 11.38, 26.56], [3.15, 14.14, 35.78], [4.67, 14.85, 33.61], [3.15, 14.15, 31.27], [4.69, 14.82, 28.98], [3.16, 14.21, 26.6], [0.13, 12.74, 35.78], [1.64, 13.45, 33.61], [0.13, 12.74, 31.27], [1.65, 13.42, 28.99], [0.17, 12.74, 26.58], [3.58, 16.95, 35.78], [5.1, 17.65, 33.61], [3.59, 16.95, 31.27], [5.04, 17.61, 29.04], [3.47, 16.94, 26.89], [0.56, 15.55, 35.78], [2.07, 16.25, 33.61], [0.56, 15.55, 31.27], [2.03, 16.2, 29.03], [0.52, 15.61, 26.49], [4.02, 1.52, 35.78], [5.53, 2.22, 33.61], [4.02, 1.52, 31.27], [5.53, 2.22, 29.0], [3.93, 1.52, 26.82], [0.99, 0.12, 35.78], [2.5, 0.82, 33.61], [0.99, 0.12, 31.27], [2.5, 0.81, 29.03], [0.9, 0.13, 26.89], [4.45, 4.33, 35.78], [0.34, 5.03, 33.61], [4.45, 4.33, 31.27], [0.37, 5.03, 28.96], [4.48, 4.29, 26.66], [1.42, 2.92, 35.78], [2.94, 3.63, 33.61], [1.43, 2.92, 31.27], [2.94, 3.62, 28.97], [1.36, 2.88, 26.75], [4.88, 7.13, 35.78], [0.78, 7.84, 33.61], [4.88, 7.13, 31.27], [0.81, 7.87, 29.05], [4.98, 7.2, 26.94], [1.85, 5.73, 35.78], [3.37, 6.43, 33.61], [1.86, 5.73, 31.27], [3.38, 6.41, 28.98], [1.93, 5.67, 26.62], [5.31, 9.94, 35.78], [1.21, 10.64, 33.61], [5.32, 9.94, 31.27], [1.21, 10.69, 28.95], [5.36, 9.91, 26.47], [2.29, 8.53, 35.78], [3.8, 9.24, 33.61], [2.29, 8.54, 31.27], [3.84, 9.28, 28.98], [2.37, 8.54, 26.83]], "largest_force_eV_per_A": 0.059}, "notes_on_the_results": {"warnings": ["Alone, the slab of CaGa₄O₇ carries a field, by which its bare levels were moved 0.21 eV.", "The Fermi level has reached r²SCAN's own conduction band, whose carriers hold it back, so the barriers are less sure. The edges are read just behind the relaxed atoms.", "The crystals have begun to react or mix, and the values include that. These atoms have lost at least half of their shortest bonds to their own crystal, and are bonded to the other: 1 O of CaGa₄O₇ (from Ga to Ta)."]}, "run_times": ["structure search with the learned potential PET-MAD and D3 (209 atoms): 679 s on 16 vCPUs (AMD EPYC).", "r²SCAN+rVV10 potentials and edges of a bulk crystal in our DFT code (24 atoms): 10 s on 16 vCPUs (AMD EPYC).", "HSE06 band edges of a bulk crystal in our DFT code (24 atoms): 11 s on 60 vCPUs (AMD EPYC).", "r²SCAN+rVV10 relaxation of a slab in our DFT code, 5 runs (65 to 209 atoms): 196 to 2,485 s each on 16 vCPUs (AMD EPYC, Intel Xeon).", "r²SCAN+rVV10 single point of a slab in our DFT code, 2 runs (209 atoms): 232 to 405 s each on 60 vCPUs (AMD EPYC).", "r²SCAN+rVV10 single point of a slab in our DFT code, 3 runs (65 to 144 atoms): 55 to 184 s each on 16 vCPUs (AMD EPYC, Intel Xeon)."]}